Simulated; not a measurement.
{"material": "I4/mcm Ba₃SiO₅(110) on Pnma Sr₂Sn(100)", "family": "junctions of semiconductors and insulators", "design": {"substrate": "Sr2Sn", "film": "Ba3SiO5", "fit": 1}, "method": "One abrupt interface between two stoichiometric slabs in vacuum, at 0 K, with the film strained to the substrate. Indices are on the axes of each space group's standard setting. Each crystal was relaxed beforehand in r²SCAN+rVV10 in VASP. The learned potential PET-MAD ranked its faces and endings, and with D3 chose the arrangement, and but for magnetic metals and some other magnets set the film's thinning and inner displacements and each slab's far face, which DFT holds as they are. r²SCAN+rVV10 in our DFT code (PAW, 480 eV, dipole correction) relaxed up to 6 Å on each side of the interface, and the same atoms of each slab alone, for up to three pairs of endings. The values are those of the pair with the highest work of separation less the cost of its two cuts, which is the potential's less what the bare slabs gain in DFT. Band edges are those of the unstrained bulk crystals in HSE06, plus any spin–orbit shift from r²SCAN in VASP, lined up by the atoms' potentials in each slab's middle, and followed to the interface along any field there.", "check_against_measurements": {"summary": "The valence offsets were compared with published measurements on 103 pairs, whatever face was measured, and the conduction offsets on 40, many of them derived from measured gaps. They were 0.91 and 0.93 eV off (root mean square). Half of the valence offsets were within 0.38 eV, but 19 missed by over 1 eV, and the worst by 3.9 eV. Sorted afterwards, those with a face that is said to be made neutral by a partly filled plane, or with a warning of a field, did no better than predicting no change, and those with a gap of over 6 eV were about 1.2 eV off. The work and the dipole are unchecked. About a fifth of the library was added after this comparison: most of its magnets, ordered alloys and semimetals, every crystal of over 24 atoms, and those with Pr, Nd or a noble gas.", "properties": {"valence offset": {"bar": "missed, with a mean error in a change of 0.92 eV, against a bar of 0.35 and 1.76 for predicting no change", "least_change_taken_as_resolved": "0.95 eV"}, "conduction offset": {"bar": "missed, with a mean error in a change of 0.70 eV, against a bar of 0.35 and 1.42 for predicting no change", "least_change_taken_as_resolved": "0.95 eV"}}}, "known_limit": "Our DFT code often warns that a k-mesh, which is shifted off Γ, lacks the crystal's symmetry. For 107 bulk crystals with that warning, the HSE06 gaps were within 0.1 eV of VASP's. Its effect on the slabs is untested.", "warnings": ["Nothing tests how far the two crystals would react in time, or whether this interface could be grown. Other faces, endings or oxygen contents can give very different values."], "caution": "Some of these results are doubtful; see the notes after them.", "substrate": {"formula": "Sr2Sn", "space_group": "Pnma", "lattice_lengths_A": [8.388, 5.35, 10.078], "face": "(100)", "cells_in_the_ending": 1, "outer_planes_before_relaxing": "Sr, Sr at 1.1 Å, Sn₂ at 1.9 Å, Sr at 2.7 Å", "on_the_relaxed_bare_face": "each element's outermost atom lies at a depth of 0.0 Å for Sr and 1.3 Å for Sn", "hse06_gap_eV": 0.53, "r2scan_rvv10_gap_without_spin_orbit_coupling_eV": 0.47, "spin_orbit_coupling_included": true, "bare_ionisation_energy_eV": 2.36, "bare_electron_affinity_eV": 1.83}, "film": {"formula": "Ba3SiO5", "space_group": "I4/mcm", "lattice_lengths_A": [7.252, 7.252, 11.241], "face": "(110)", "cells_in_the_ending": 1, "outer_planes_before_relaxing": "Ba₂O₂, Ba at 0.7 Å, O₂ at 1.3 Å, Ba₂Si₂O₄ at 2.6 Å", "on_the_relaxed_bare_face": "each element's outermost atom lies at a depth of 0.0 Å for O, 0.1 Å for Ba and 2.6 Å for Si", "note": "The lattice lengths are the unstrained crystal's, and the bare levels the strained film's.", "hse06_gap_eV": 4.94, "r2scan_rvv10_gap_without_spin_orbit_coupling_eV": 3.93, "spin_orbit_coupling_included": true, "bare_ionisation_energy_eV": 4.5, "bare_electron_affinity_eV": -0.44}, "fit": "2 cells of Ba₃SiO₅(110) on 2 of Sr₂Sn(100), with [1-10] along [001], in 107.8 Å² and 216 atoms; the film is strained by −1.7% and −4.8% in the plane and +3.1% along its normal", "values": {"valence_offset_eV": -3.39, "conduction_offset_eV": 1.02, "work_of_separation_J_per_m2": 1.19, "shortest_distance_across_A": 2.34, "interface_dipole_eV": -1.25, "alignment": "straddling (type I), with the lower conduction edge in Sr₂Sn and the higher valence edge in Sr₂Sn"}, "standard_errors": {"work_of_separation_J_per_m2": 0.03, "valence_offset_eV": 0.07, "conduction_offset_eV": 0.07, "interface_dipole_eV": 0.21, "shortest_distance_across_A": 0.01}, "definitions": {"valence_offset_eV": "The film's valence edge less the substrate's.", "conduction_offset_eV": "The film's conduction edge less the substrate's.", "work_of_separation_J_per_m2": "The energy to part the interface into two relaxed slabs, with the film still strained.", "shortest_distance_across_A": "The shortest distance between an atom of the substrate and one of the film.", "interface_dipole_eV": "How far joining raises the film's levels against the substrate's, from where a common vacuum level puts them.", "standard_errors": "Rough allowances for tied endings, a field in a slab, charge in r²SCAN's bands or a semimetal's gap on the k-mesh. They aren't statistical, and leave out the method's own error."}, "search": ["the learned potential PET-MAD, with D3's dispersion, relaxed 32 placings of 3 pairs of endings, and has a work of separation of 1.24 J/m² for this one", "Sr₂Sn ends, before relaxing and in one cell of its face, in Sr, Sr at 1.1 Å, Sn₂ at 1.9 Å, Sr at 2.7 Å", "Ba₃SiO₅ ends, before relaxing and in one cell of its face, in Ba₂O₂, Ba at 0.7 Å, O₂ at 1.3 Å, Ba₂Si₂O₄ at 2.6 Å"], "other_endings": ["in the same DFT with Ba₃SiO₅ ending in BaO, Ba at 0.7 Å, O₂ at 1.3 Å, Ba₂Si₂O₄ at 2.6 Å (the cut goes through a plane of Ba₂O₂, and leaves it partly filled, with BaO), which ranks 0.02 J/m² behind: valence offset −3.45 eV, conduction offset +0.96 eV, dipole −1.67 eV and work of separation 1.16 J/m², with a bare ionisation energy of 4.14 eV for Ba₃SiO₅ and O–Sr nearest across (its joined cell's furthest atom, of Sr, moved 3.78 Å; less sure, for a field in a slab and a rearranged joined cell)", "in the same DFT with Ba₃SiO₅ ending in Ba, O₂ at 0.6 Å, Ba₂Si₂O₄ at 1.9 Å, which ranks 0.05 J/m² behind: valence offset −3.25 eV, conduction offset +1.16 eV, dipole −1.22 eV and work of separation 1.13 J/m², with a bare ionisation energy of 4.40 eV for Ba₃SiO₅ and O–Sr nearest across (its joined cell's furthest atom, of Sr, moved 1.18 Å)", "another pair of endings ties with the first, in this ranking or in the potential's alone, so its values could have come first"], "bonding": "shortest distance across 2.34 Å (O–Sr, the film's atom first); contacts within 1.17 times their covalent radii and 0.7 Å of both atoms' shortest: O–Sr 6.5 per nm² at 2.34–2.77 Å, Ba–Sn 2.8 per nm² at 3.79–3.84 Å, Ba–Sr 1.9 per nm² at 4.16–4.17 Å", "structure": {"cell_A": [[0.0, 10.078, 0.0], [-10.701, 0.0, 0.0], [0.0, 0.0, 60.48]], "symbols": "Sr Sr Sn Sn Sr Sr Sr Sr Sn Sn Sr Sr Sr Sr Sn Sn Sr Sr Sr Sr Sn Sn Sr Sr Sr Sr Sn Sn Sr Sr Sr Sr Sn Sn Sr Sr Sr Sr Sn Sn Sr Sr Sr Sr Sn Sn Sr Sr Sr Sr Sn Sn Sr Sr Sr Sr Sn Sn Sr Sr Sr Sr Sn Sn Sr Sr Sr Sr Sn Sn Sr Sr Ba O O Ba Ba Si Si O O O O O O Ba Ba Ba O O Ba O O Ba Ba Si Si O O O O O O Ba Ba Ba O O Ba O O Ba Ba Si Si O O O O O O Ba Ba Ba O O Ba O O Ba Ba Si Si O O O O O O Ba Ba Ba O O Ba O O Ba Ba Si Si O O O O O O Ba Ba Ba O O Ba O O Ba Ba Si Si O O O O O O Ba Ba Ba O O Ba O O Ba Ba Si Si O O O O O O Ba Ba Ba O O Ba O O Ba Ba Si Si O O O O O O Ba Ba Ba O O", "substrate_atoms": 72, "positions_from_the_learned_potential_A": [[-4.01, 8.2, 7.12], [-4.01, 4.12, 7.6], [-1.33, 6.24, 8.39], [-4.01, 1.13, 8.84], [-1.33, 9.5, 9.56], [-1.33, 3.24, 10.53], [-4.01, 6.86, 10.98], [-4.01, 0.74, 12.15], [-1.34, 9.0, 12.93], [-4.01, 3.96, 12.95], [-1.34, 5.78, 13.72], [-1.34, 1.82, 14.86], [-4.01, 8.25, 15.21], [-4.01, 4.3, 16.34], [-1.34, 6.12, 17.12], [-4.01, 1.08, 17.14], [-1.34, 9.33, 17.92], [-1.34, 3.21, 19.05], [-4.01, 6.86, 19.41], [-4.01, 0.74, 20.54], [-1.34, 9.0, 21.32], [-4.01, 3.96, 21.33], [-1.34, 5.78, 22.11], [-1.34, 1.82, 23.24], [-4.01, 8.25, 23.6], [-4.01, 4.3, 24.73], [-1.34, 6.12, 25.51], [-4.01, 1.08, 25.53], [-1.34, 9.3, 26.35], [-1.34, 3.25, 27.59], [-4.08, 6.87, 27.95], [-3.89, 0.67, 28.88], [-1.33, 8.97, 29.71], [-4.05, 3.9, 29.98], [-1.35, 5.88, 30.53], [-1.35, 2.96, 32.49], [-9.36, 8.2, 7.12], [-9.36, 4.12, 7.6], [-6.68, 6.24, 8.39], [-9.36, 1.13, 8.84], [-6.68, 9.5, 9.56], [-6.68, 3.24, 10.53], [-9.36, 6.86, 10.98], [-9.36, 0.74, 12.15], [-6.69, 9.0, 12.93], [-9.36, 3.96, 12.95], [-6.69, 5.78, 13.72], [-6.69, 1.82, 14.86], [-9.36, 8.25, 15.21], [-9.36, 4.3, 16.34], [-6.69, 6.12, 17.12], [-9.36, 1.08, 17.14], [-6.69, 9.33, 17.92], [-6.69, 3.21, 19.05], [-9.36, 6.86, 19.41], [-9.36, 0.74, 20.54], [-6.69, 9.0, 21.32], [-9.36, 3.96, 21.33], [-6.69, 5.78, 22.11], [-6.69, 1.82, 23.24], [-9.36, 8.25, 23.6], [-9.36, 4.3, 24.73], [-6.69, 6.12, 25.51], [-9.36, 1.08, 25.53], [-6.69, 9.35, 26.29], [-6.68, 3.24, 27.42], [-9.31, 6.87, 27.95], [-9.49, 0.68, 28.87], [-6.69, 9.07, 29.53], [-9.34, 3.9, 29.97], [-6.7, 6.0, 30.76], [-6.7, 1.94, 30.87], [-1.36, 3.2, 53.36], [-10.33, 8.25, 52.91], [-3.08, 8.24, 52.92], [-1.36, 9.96, 51.71], [-1.35, 6.53, 51.71], [-9.46, 3.2, 51.69], [-3.95, 3.21, 51.69], [-2.9, 4.48, 51.72], [-5.16, 6.97, 51.73], [-8.26, 6.97, 51.72], [-10.51, 4.48, 51.73], [-3.25, 8.24, 50.29], [-10.16, 8.25, 50.28], [-1.35, 3.21, 49.68], [-9.38, 5.73, 49.01], [-4.03, 5.73, 49.01], [-1.36, 5.78, 49.04], [-1.36, 0.64, 49.05], [-1.36, 8.25, 48.29], [-10.3, 3.2, 47.67], [-3.11, 3.21, 47.67], [-1.36, 5.03, 46.33], [-1.35, 1.39, 46.33], [-4.04, 3.2, 46.33], [-9.36, 3.21, 46.33], [-8.41, 4.53, 46.33], [-10.34, 6.92, 46.33], [-3.06, 6.93, 46.33], [-4.99, 4.52, 46.33], [-3.1, 3.21, 44.99], [-10.3, 3.2, 44.99], [-1.35, 8.25, 44.4], [-4.03, 5.73, 43.68], [-9.38, 5.73, 43.69], [-1.36, 0.69, 43.69], [-1.36, 5.73, 43.69], [-1.35, 3.21, 42.97], [-10.3, 8.24, 42.38], [-3.11, 8.25, 42.38], [-1.36, 10.06, 41.04], [-1.35, 6.42, 41.04], [-9.39, 3.2, 41.04], [-4.01, 3.21, 41.04], [-3.06, 4.53, 41.04], [-4.99, 6.92, 41.04], [-8.41, 6.93, 41.04], [-10.35, 4.52, 41.04], [-3.1, 8.25, 39.71], [-10.3, 8.24, 39.7], [-1.35, 3.21, 39.12], [-9.37, 5.73, 38.45], [-4.03, 5.73, 38.46], [-1.36, 5.71, 38.35], [-1.36, 0.69, 38.39], [-1.35, 8.25, 37.7], [-10.3, 3.21, 37.06], [-3.12, 3.21, 37.06], [-1.35, 5.01, 35.8], [-1.36, 1.42, 35.8], [-9.46, 8.25, 35.72], [-9.37, 3.21, 35.73], [-8.41, 4.54, 35.74], [-10.42, 6.95, 35.71], [-2.99, 6.94, 35.72], [-5.01, 4.54, 35.74], [-3.11, 3.28, 34.37], [-10.28, 3.25, 34.36], [-1.36, 8.34, 33.71], [-4.03, 5.73, 33.36], [-9.38, 5.72, 33.36], [-1.41, 0.74, 33.29], [-1.35, 5.75, 32.89], [-6.71, 8.24, 53.36], [-4.98, 3.21, 52.91], [-8.43, 3.2, 52.92], [-6.71, 4.92, 51.71], [-6.7, 1.49, 51.71], [-4.11, 8.24, 51.69], [-9.3, 8.25, 51.69], [-8.25, 9.52, 51.72], [-10.51, 1.93, 51.73], [-2.91, 1.93, 51.72], [-5.16, 9.52, 51.73], [-8.6, 3.2, 50.29], [-4.81, 3.21, 50.28], [-6.7, 8.25, 49.68], [-4.03, 0.69, 49.01], [-9.38, 0.69, 49.01], [-6.71, 0.74, 49.04], [-6.71, 5.68, 49.05], [-6.71, 3.21, 48.29], [-4.95, 8.24, 47.67], [-8.46, 8.25, 47.67], [-6.71, 10.06, 46.33], [-6.7, 6.42, 46.33], [-9.39, 8.24, 46.33], [-4.01, 8.25, 46.33], [-3.06, 9.57, 46.33], [-4.99, 1.89, 46.33], [-8.41, 1.89, 46.33], [-10.35, 9.56, 46.33], [-8.45, 8.25, 44.99], [-4.95, 8.24, 44.99], [-6.7, 3.21, 44.4], [-9.38, 0.69, 43.68], [-4.03, 0.69, 43.69], [-6.71, 5.73, 43.69], [-6.71, 0.69, 43.69], [-6.7, 8.25, 42.97], [-4.95, 3.2, 42.38], [-8.46, 3.21, 42.38], [-6.71, 5.03, 41.04], [-6.7, 1.39, 41.04], [-4.04, 8.24, 41.04], [-9.36, 8.25, 41.04], [-8.41, 9.57, 41.04], [-10.34, 1.89, 41.04], [-3.06, 1.89, 41.04], [-4.99, 9.56, 41.04], [-8.45, 3.21, 39.71], [-4.95, 3.2, 39.7], [-6.7, 8.25, 39.12], [-4.02, 0.69, 38.45], [-9.38, 0.69, 38.45], [-6.7, 0.66, 38.3], [-6.71, 5.76, 38.32], [-6.7, 3.22, 37.7], [-4.96, 8.23, 37.01], [-8.46, 8.24, 37.01], [-6.7, 10.06, 35.72], [-6.71, 6.52, 35.71], [-4.04, 3.22, 35.72], [-3.95, 8.25, 35.73], [-3.01, 9.56, 35.76], [-5.0, 1.9, 35.68], [-8.4, 1.9, 35.71], [-10.4, 9.57, 35.73], [-8.6, 8.25, 34.33], [-4.79, 8.26, 34.33], [-6.71, 3.32, 34.0], [-9.25, 0.42, 33.11], [-4.14, 0.45, 33.13], [-6.7, 5.63, 33.05], [-6.73, 1.08, 33.04]], "relaxed_positions_A": [[-4.01, 8.2, 7.12], [-4.01, 4.12, 7.6], [-1.33, 6.24, 8.39], [-4.01, 1.13, 8.84], [-1.33, 9.5, 9.56], [-1.33, 3.24, 10.53], [-4.01, 6.86, 10.98], [-4.01, 0.74, 12.15], [-1.34, 9.0, 12.93], [-4.01, 3.96, 12.95], [-1.34, 5.78, 13.72], [-1.34, 1.82, 14.86], [-4.01, 8.25, 15.21], [-4.01, 4.3, 16.34], [-1.34, 6.12, 17.12], [-4.01, 1.08, 17.14], [-1.34, 9.33, 17.92], [-1.34, 3.21, 19.05], [-4.01, 6.86, 19.41], [-4.01, 0.74, 20.54], [-1.34, 9.0, 21.32], [-4.01, 3.96, 21.33], [-1.34, 5.78, 22.11], [-1.34, 1.82, 23.24], [-4.01, 8.25, 23.6], [-4.01, 4.3, 24.73], [-1.34, 6.12, 25.51], [-4.01, 1.08, 25.53], [-1.34, 9.28, 26.37], [-1.34, 3.24, 27.52], [-4.11, 6.82, 27.94], [-3.86, 0.65, 28.89], [-1.34, 8.95, 29.89], [-4.06, 3.86, 30.0], [-1.35, 5.85, 30.5], [-1.35, 2.99, 32.43], [-9.36, 8.2, 7.12], [-9.36, 4.12, 7.6], [-6.68, 6.24, 8.39], [-9.36, 1.13, 8.84], [-6.68, 9.5, 9.56], [-6.68, 3.24, 10.53], [-9.36, 6.86, 10.98], [-9.36, 0.74, 12.15], [-6.69, 9.0, 12.93], [-9.36, 3.96, 12.95], [-6.69, 5.78, 13.72], [-6.69, 1.82, 14.86], [-9.36, 8.25, 15.21], [-9.36, 4.3, 16.34], [-6.69, 6.12, 17.12], [-9.36, 1.08, 17.14], [-6.69, 9.33, 17.92], [-6.69, 3.21, 19.05], [-9.36, 6.86, 19.41], [-9.36, 0.74, 20.54], [-6.69, 9.0, 21.32], [-9.36, 3.96, 21.33], [-6.69, 5.78, 22.11], [-6.69, 1.82, 23.24], [-9.36, 8.25, 23.6], [-9.36, 4.3, 24.73], [-6.69, 6.12, 25.51], [-9.36, 1.08, 25.53], [-6.69, 9.34, 26.27], [-6.69, 3.2, 27.37], [-9.28, 6.82, 27.93], [-9.52, 0.65, 28.89], [-6.69, 9.04, 29.52], [-9.34, 3.86, 30.0], [-6.7, 5.98, 30.73], [-6.7, 1.92, 30.82], [-1.36, 3.24, 53.33], [-10.33, 8.28, 52.89], [-3.08, 8.28, 52.89], [-1.36, 9.99, 51.68], [-1.35, 6.57, 51.69], [-9.46, 3.24, 51.67], [-3.95, 3.25, 51.66], [-2.9, 4.52, 51.7], [-5.15, 7.01, 51.7], [-8.26, 7.01, 51.69], [-10.51, 4.52, 51.7], [-3.25, 8.28, 50.26], [-10.16, 8.28, 50.26], [-1.35, 3.25, 49.65], [-9.38, 5.77, 48.98], [-4.03, 5.77, 48.99], [-1.36, 5.82, 49.02], [-1.36, 0.68, 49.02], [-1.35, 8.29, 48.26], [-10.3, 3.24, 47.65], [-3.11, 3.25, 47.64], [-1.36, 5.06, 46.3], [-1.35, 1.42, 46.3], [-4.04, 3.24, 46.3], [-9.36, 3.25, 46.3], [-8.41, 4.57, 46.3], [-10.34, 6.96, 46.3], [-3.06, 6.97, 46.3], [-4.99, 4.56, 46.3], [-3.1, 3.25, 44.97], [-10.3, 3.24, 44.96], [-1.35, 8.28, 44.38], [-4.03, 5.77, 43.66], [-9.38, 5.77, 43.66], [-1.36, 0.73, 43.66], [-1.36, 5.76, 43.66], [-1.35, 3.25, 42.94], [-10.3, 8.28, 42.36], [-3.11, 8.29, 42.36], [-1.36, 10.1, 41.02], [-1.35, 6.46, 41.02], [-9.39, 3.24, 41.02], [-4.01, 3.25, 41.02], [-3.06, 4.57, 41.02], [-4.99, 6.96, 41.02], [-8.41, 6.97, 41.02], [-10.34, 4.56, 41.01], [-3.1, 8.29, 39.68], [-10.3, 8.28, 39.68], [-1.35, 3.25, 39.09], [-9.37, 5.77, 38.36], [-4.03, 5.77, 38.36], [-1.35, 5.75, 38.36], [-1.35, 0.74, 38.42], [-1.35, 8.29, 37.67], [-10.3, 3.27, 37.05], [-3.11, 3.27, 37.04], [-1.35, 5.05, 35.72], [-1.35, 1.47, 35.76], [-9.46, 8.3, 35.73], [-9.36, 3.26, 35.71], [-8.41, 4.59, 35.73], [-10.42, 6.99, 35.73], [-2.99, 6.98, 35.74], [-5.01, 4.59, 35.73], [-3.12, 3.31, 34.36], [-10.28, 3.3, 34.36], [-1.36, 8.39, 33.68], [-4.01, 5.82, 33.25], [-9.39, 5.82, 33.25], [-1.37, 0.78, 33.33], [-1.35, 5.72, 32.9], [-6.71, 8.28, 53.33], [-4.98, 3.25, 52.89], [-8.43, 3.24, 52.89], [-6.71, 4.96, 51.68], [-6.7, 1.53, 51.69], [-4.11, 8.28, 51.67], [-9.3, 8.28, 51.66], [-8.25, 9.56, 51.7], [-10.5, 1.97, 51.7], [-2.91, 1.97, 51.69], [-5.16, 9.55, 51.7], [-8.6, 3.24, 50.26], [-4.81, 3.25, 50.26], [-6.7, 8.29, 49.65], [-4.03, 0.73, 48.98], [-9.38, 0.73, 48.99], [-6.71, 0.78, 49.02], [-6.71, 5.72, 49.02], [-6.7, 3.25, 48.26], [-4.95, 8.28, 47.65], [-8.46, 8.29, 47.64], [-6.71, 10.1, 46.3], [-6.7, 6.46, 46.3], [-9.39, 8.28, 46.3], [-4.01, 8.29, 46.3], [-3.06, 9.61, 46.3], [-4.99, 1.92, 46.3], [-8.41, 1.93, 46.3], [-10.34, 9.6, 46.3], [-8.45, 8.29, 44.97], [-4.95, 8.28, 44.96], [-6.7, 3.25, 44.38], [-9.38, 0.73, 43.66], [-4.03, 0.73, 43.66], [-6.71, 5.76, 43.66], [-6.71, 0.73, 43.66], [-6.7, 8.28, 42.94], [-4.95, 3.24, 42.36], [-8.46, 3.25, 42.36], [-6.71, 5.06, 41.02], [-6.7, 1.42, 41.02], [-4.04, 8.28, 41.02], [-9.36, 8.29, 41.02], [-8.41, 9.61, 41.02], [-10.34, 1.92, 41.02], [-3.06, 1.93, 41.02], [-4.99, 9.6, 41.01], [-8.45, 3.25, 39.68], [-4.95, 3.24, 39.68], [-6.7, 8.28, 39.09], [-4.02, 0.73, 38.37], [-9.38, 0.73, 38.37], [-6.7, 0.71, 38.32], [-6.7, 5.78, 38.35], [-6.7, 3.26, 37.66], [-4.98, 8.26, 37.0], [-8.43, 8.27, 37.0], [-6.7, 10.1, 35.64], [-6.7, 6.57, 35.62], [-4.05, 3.27, 35.7], [-3.95, 8.3, 35.73], [-3.01, 9.61, 35.82], [-5.01, 1.96, 35.71], [-8.39, 1.96, 35.73], [-10.4, 9.61, 35.8], [-8.63, 8.31, 34.32], [-4.77, 8.32, 34.32], [-6.71, 3.38, 33.94], [-9.27, 0.48, 33.04], [-4.14, 0.49, 33.05], [-6.7, 5.71, 33.05], [-6.71, 1.11, 33.05]], "largest_force_eV_per_A": 0.059}, "notes_on_the_results": {"warnings": ["The joined cell has rearranged, moving an atom of Sr in Sr₂Sn by 1.4 Å, and another search could end elsewhere."]}, "run_times": ["structure search with the learned potential PET-MAD and D3 (216 atoms): 804 s on 16 vCPUs (AMD EPYC).", "r²SCAN+rVV10 potentials and edges of a bulk crystal in our DFT code, 2 runs (12 to 18 atoms): 5 to 9 s each on 16 vCPUs (AMD EPYC).", "HSE06 band edges of a bulk crystal in our DFT code, 2 runs (12 to 18 atoms): 15 to 22 s each on 16 vCPUs (Intel Xeon).", "r²SCAN+rVV10 relaxation of a slab in our DFT code, 4 runs (216 atoms): 3,266 to 4,148 s each on 16 vCPUs (AMD EPYC, Intel Xeon).", "r²SCAN+rVV10 single point of a slab in our DFT code, 6 runs (72 to 216 atoms): 55 to 695 s each on 16 vCPUs (Intel Xeon).", "r²SCAN+rVV10 relaxation of a slab in our DFT code, 4 runs (72 to 144 atoms): 65 to 200 s each on 16 vCPUs (AMD EPYC, Intel Xeon).", "r²SCAN+rVV10 single point of a slab in our DFT code (216 atoms): 2,277 s on 16 vCPUs (Intel Xeon)."]}